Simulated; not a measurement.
{"film": "amorphous In–Ga–Zn oxide (In:Ga:Zn = 4:2:3)", "defect": "one H in an oxygen vacancy", "series": "Single H atoms in oxygen vacancies in amorphous In–Ga–Zn oxide (In:Ga:Zn = 4:2:3), from site to site", "method": "Plane-wave PAW DFT in our DFT code, at the one k-point (¼, ¼, ¼) and at the film's own fixed lattice. r²SCAN found the structures, with the middle of a smooth cutoff at 330 eV in the searches and then at 540 eV. HSE06, DD-PBE0 and HISS are single points at those structures, at 510 eV. DD-PBE0 has 1/ε∞ = 0.267 of exact exchange, by the film's calculated ε∞, and HISS is a double range-separated hybrid. An even number of electrons was relaxed without spin, and then tested for a lower magnetic state in r²SCAN, but in the hybrids only at saddles with a narrow gap. \"HSE06, relaxed\" is no single point, but has each structure converged again in HSE06. At each charge DFT relaxed starting structures about the site, and for a full shell that stayed there a learned potential proposed more. The lowest form at the site was taken, which needn't be the lowest in the cell. Where hops were searched, it then settled, step by step, into any lower minimum that it reaches with its electrons kept, either over less than 0.2 eV or, if that minimum is no hop away, by a way no higher than its lowest hop. Values are for the settled form unless they say otherwise. Only forms with the H on metal were searched, and a hydroxyl beside trapped electrons may lie lower. Further electrons count as the defect's if a metal within 4.2 Å of the H has a good share of them, so their trap may be a new bond beside it. Some starts at −1 moved metals or an O by 1 to 3 Å to make room for one, and how fast such a form arises is unknown. The learned potential followed up only the first round of those starts, and only where that gave a new or lower form. A hop moves an O or H by over 1.5 Å to another site, or changes what an H is bonded to. It keeps any trapped electrons at every minimum and saddle on its way, and in r²SCAN has a barrier back of at least 0.15 eV. Its barrier is r²SCAN's highest saddle over the start, with no zero-point energy or correction for images. Where it has several, those within 0.1 eV of that one were tested too, and some lower ones, as where its prefactor is large. Its rate adds the waiting time over any of them that lengthens the wait by a quarter or more in some method. An untested one may still be the slowest. A rate is along that one way, and counts no time in any minimum but the start. A hop's end may fall further. A single hop may be undone, so these aren't the activation energies of diffusion. Climbing-image nudged elastic bands (NEBs) ran towards the likeliest neighbouring minima. A saddle was sought at each hump, and any that converged was relaxed down both sides, until saddles, or NEBs with no hump, joined the two ends, or a few rounds had run. The lowest hops found are given, with each sort of end in turn. Rates are from harmonic transition-state theory with quantum modes and no thermal expansion, times Skodje and Truhlar's tunnelling factor for a parabolic barrier. A prefactor is one saddle's rate divided by exp(−barrier/kT), so it includes the zero-point energy, which the barrier leaves out. Every method's rate has r²SCAN's prefactor, in which any other mode within 15 cm⁻¹ of zero counts as 15. The modes are the whole cell's, at the lower cutoff. Structures and charges are r²SCAN's. In, Ga and Zn count as bonded to O within 2.65, 2.35 and 2.5 Å, and to H within 2.45, 2.2 and 2.25. A bond to O is broken or made if it passes that by 0.15 Å on both sides. Coordinates are in Å from the O, the vacant site, the H or the middle of two H.", "film's_making": "The film is modelled by 6 cubic, periodic and stoichiometric cells of 168 atoms, with no surface and no hydrogen of their own. A learned potential cooled each from a melt, at 10 K/ps from 1,900 to 700 K, at no pressure. 2 more of this film's cells were dropped for beginning to crystallise. r²SCAN relaxed the cells to zero pressure, though a cube keeps a shear stress of about 1 GPa, and aged them: it put a vacancy (neutral, and +2) or a proton at each O, or a hydride beside each metal atom, relaxed, undid that and relaxed again, and kept any form that was over 0.04 eV lower with no O–O or metal–metal bond. A wider search can still find lower ones. A sputtered or ALD film isn't made so, and its structure may differ.", "known_errors": "At 34 sites r²SCAN's search was repeated with twice the effort and another seed. Of their 50 lowest barriers, 37 stayed within 0.05 eV. The rest moved by a median of 24%, and three several-fold, mostly as the defect began in another form. At the full cutoff and with opposite finite differences, 12 hops' r²SCAN prefactors moved by 0.08 of a decade (root mean square; 20%), but the harmonic approximation itself wasn't tested. Converged again in cells eight times as large, in r²SCAN at the lower cutoff, 61 barriers moved by 0.10 eV (root mean square; 12% of their mean), and most where the defect rearranges the film widely. Nine more had saddles whose filled level lay over r²SCAN's conduction edge or within 0.3 eV of it, and at least four of those ionised. Even with their electrons kept at the defect, the nine fell by 25% on average (17% in HSE06 at those structures), and two by over 75%. At the same structures, 31 r²SCAN barriers differed in VASP by 0.05 eV (root mean square; 6%). Against the RPA at the same structures, 36 barriers of defects with H were on average 12% lower in r²SCAN, and 7 to 8% in HSE06 and DD-PBE0, while HISS's scattered by 12%. For 24 of bare vacancies, the root mean square difference was 5% in HSE06 and DD-PBE0, 10% in r²SCAN and 14% in HISS.", "lab_check": "We found no measured barrier or rate that is known to be this defect's, so these values are unchecked. Models of films' anneals and transistors' drift that were built on like calculations have missed their tests against measurements.", "cell": {"atoms": "In32 Ga16 Zn24 O96", "side_Å": 13.0, "film's_density_g/cm³": 6.04}, "site": "cell 3, site 123 (In2Zn2), an O that was chosen at random, apart from its cell's others", "charges": [{"charge": "+1", "start": {"vacant_O_site_in_the_perfect_film": {"its_metals_(and_how_many_O_each_has)": "Zn at 1.94 Å (4 O), Zn at 1.95 Å (4 O), In at 2.09 Å (5 O), In at 2.22 Å (6 O)", "Bader_charge_e": -1.28, "electron's_potential_energy_over_the_mean_at_O_eV": 0.11}, "hydrogen_is": "H on metal", "hydrogen": [{"nearest_O_Å": 2.675, "its_metals": "Zn at 1.82 Å (3 O), Zn at 1.82 Å (3 O), In at 2.13 Å (4 O)", "Bader_charge_e": -0.49}]}, "search": "36 relaxations at neighbouring places, 28 NEBs and 39 saddles", "ionising": "It can give electrons to the conduction band, as it becomes a hydroxyl. In r²SCAN the lowest such way found has its top 1.68 eV over the start. That is only an upper bound, and has no rate, since the band lies well over its true edge at this k-point.", "hops": [{"hop": "from H on metal to a hydroxyl", "saddles_on_the_way": 1, "H_moves_Å": [2.62], "film's_change": {"furthest_move": "Zn by 0.90 Å", "move_over_0.5_Å": "1 Zn", "bonds_broken": "1 Zn–O", "bonds_made": "1 Zn–O"}, "saddle": {"its_unstable_mode_moves_most": "H", "hydrogen": [{"nearest_O_Å": 1.56, "its_metals": "Zn at 1.68 Å (3 O), Zn at 1.97 Å (3 O), In at 2.41 Å (6 O)", "Bader_charge_e": -0.11}], "atoms_within_3.5_Å_of_the_moving_H_xyz": "H 0.00 0.00 0.00; O 1.23 0.86 0.44; Zn -0.02 -1.56 -0.64; Zn -1.82 0.18 0.72; In 0.09 2.24 -0.87; O -0.76 0.32 2.38; Zn 1.14 0.22 2.38; O 1.34 -1.38 -2.10; O -2.13 1.91 -0.43; O 0.42 -2.91 0.65; In -1.93 0.08 -2.56; O 2.06 1.74 -1.88; O -0.53 1.64 -2.87; In 3.28 1.06 -0.21; O 2.45 -1.21 2.14; O -0.33 3.35 0.87", "imaginary_wavenumber_cm⁻¹": 1101}, "end": {"hydrogen_is": "a hydroxyl", "hydrogen": [{"nearest_O_Å": 0.97, "next_O_Å": 2.45, "between_those_O_Å": 3.29, "nearest_O's_metals": "Zn at 2.19 Å (4 O), In at 2.21 Å (6 O), In at 2.37 Å (6 O)", "Bader_charge_e": 0.53}], "trapped_electrons": {"of_the_highest_filled_level": "Zn with 3 O has 16% (and gains 0.52 e), Zn with 3 O has 11% (and gains 0.29 e), In with 4 O has 10% (and gains 0.39 e)", "closest_of_those_metals": "Zn–Zn at 2.72 Å, against 3.27 in the perfect film"}}, "end_over_the_start_eV": {"r²SCAN": -0.21, "HSE06": -0.24, "DD-PBE0": -0.22, "HISS": -0.09, "HSE06, relaxed": -0.25}, "barrier_eV": {"r²SCAN": 1.32, "HSE06": 1.48, "DD-PBE0": 1.52, "HISS": 1.75, "HSE06, relaxed": 1.46}, "barrier's_range_across_methods": {"eV": 0.42, "percent_of_their_mean": 28}, "repeats": [{"method": "Exact exchange with RPA correlation in our DFT code, on r²SCAN's orbitals, with a screening cutoff of 200 eV and at the same k-point and structures. The program warns of so coarse a mesh, but in one InGaZnO₄ cell a 2×2×2 one moved a level and two barriers by under 0.01 eV (about 1% of a barrier).", "barrier_eV": 1.62}], "zero-point_change_eV": -0.06, "rates": {"100 °C": {"prefactor_THz": 130.0, "log10_of_the_rate_per_second": {"r²SCAN": -3.8, "HSE06": -5.8, "DD-PBE0": -6.4, "HISS": -9.5, "HSE06, relaxed": -5.7}, "range_in_decades": 5.7, "H's_rate_over_D's": 2.5}, "250 °C": {"prefactor_THz": 63.0, "log10_of_the_rate_per_second": {"r²SCAN": 1.1, "HSE06": -0.4, "DD-PBE0": -0.8, "HISS": -3.0, "HSE06, relaxed": -0.3}, "range_in_decades": 4.1, "H's_rate_over_D's": 1.8}, "400 °C": {"prefactor_THz": 49.0, "log10_of_the_rate_per_second": {"r²SCAN": 3.8, "HSE06": 2.6, "DD-PBE0": 2.3, "HISS": 0.6, "HSE06, relaxed": 2.7}, "range_in_decades": 3.2, "H's_rate_over_D's": 1.6}}}, {"hop": "from H on metal to a hydroxyl", "saddles_on_the_way": 1, "H_moves_Å": [2.48], "film's_change": {"furthest_move": "In by 0.36 Å"}, "saddle": {"its_unstable_mode_moves_most": "H", "hydrogen": [{"nearest_O_Å": 1.452, "its_metals": "Zn at 1.83 Å (3 O), In at 2.14 Å (4 O)", "Bader_charge_e": -0.06}], "atoms_within_3.5_Å_of_the_moving_H_xyz": "H 0.00 0.00 0.00; O 0.13 -1.36 -0.48; Zn 1.46 0.60 0.93; In -0.85 1.65 -1.06; Zn -1.78 -1.56 -0.80; O 2.42 0.30 -0.80; O -2.35 0.23 -1.03; O 1.46 -1.08 1.92; In 1.13 -1.01 -2.27; O 0.54 0.92 -2.73; In 0.40 -2.76 1.10; Zn -1.06 2.02 2.13; O -2.32 -1.91 1.12", "imaginary_wavenumber_cm⁻¹": 1310}, "end": {"hydrogen_is": "a hydroxyl", "hydrogen": [{"nearest_O_Å": 0.977, "next_O_Å": 2.02, "between_those_O_Å": 2.75, "nearest_O's_metals": "Zn at 2.00 Å (4 O), In at 2.13 Å (5 O), In at 2.21 Å (6 O)", "Bader_charge_e": 0.58}], "trapped_electrons": {"of_the_highest_filled_level": "In with 4 O has 14% (and gains 0.52 e), Zn with 3 O has 13% (and gains 0.39 e), Zn with 3 O has 11% (and gains 0.28 e)", "closest_of_those_metals": "Zn–Zn at 2.74 Å, against 3.27 in the perfect film"}}, "end_over_the_start_eV": {"r²SCAN": 0.44, "HSE06": 0.45, "DD-PBE0": 0.48, "HISS": 0.72, "HSE06, relaxed": 0.44}, "barrier_eV": {"r²SCAN": 1.36, "HSE06": 1.45, "DD-PBE0": 1.48, "HISS": 1.72, "HSE06, relaxed": 1.44}, "barrier's_range_across_methods": {"eV": 0.36, "percent_of_their_mean": 24}, "zero-point_change_eV": -0.07, "rates": {"100 °C": {"prefactor_THz": 380.0, "log10_of_the_rate_per_second": {"r²SCAN": -3.8, "HSE06": -5.0, "DD-PBE0": -5.4, "HISS": -8.6, "HSE06, relaxed": -4.9}, "range_in_decades": 4.8, "H's_rate_over_D's": 3.6}, "250 °C": {"prefactor_THz": 130.0, "log10_of_the_rate_per_second": {"r²SCAN": 1.0, "HSE06": 0.2, "DD-PBE0": -0.2, "HISS": -2.5, "HSE06, relaxed": 0.2}, "range_in_decades": 3.4, "H's_rate_over_D's": 2.0}, "400 °C": {"prefactor_THz": 89.0, "log10_of_the_rate_per_second": {"r²SCAN": 3.7, "HSE06": 3.1, "DD-PBE0": 2.9, "HISS": 1.1, "HSE06, relaxed": 3.1}, "range_in_decades": 2.7, "H's_rate_over_D's": 1.7}}}, {"hop": "H moves among the metals", "saddles_on_the_way": 1, "H_moves_Å": [3.27], "film's_change": {"furthest_move": "O by 2.24 Å", "move_over_0.5_Å": "5 O and 2 Zn", "bonds_broken": "5 In–O and 1 Ga–O", "bonds_made": "2 In–O and 3 Zn–O"}, "saddle": {"its_unstable_mode_moves_most": "H", "hydrogen": [{"nearest_O_Å": 2.432, "its_metals": "In at 1.72 Å (4 O), In at 2.01 Å (5 O)", "Bader_charge_e": -0.38}], "atoms_within_3.5_Å_of_the_moving_H_xyz": "H 0.00 0.00 0.00; In -1.17 1.22 0.34; In 1.11 -1.46 -0.83; O 0.21 -2.28 0.82; O 1.53 0.31 -1.90; O 2.46 -0.29 0.69; O -2.49 -0.33 0.71; Zn -1.65 -2.03 0.68; O 0.53 2.72 -0.35; In 2.62 1.56 -0.72; Zn 1.90 -0.15 2.51; O -1.01 2.50 2.04", "imaginary_wavenumber_cm⁻¹": 216}, "end": {"hydrogen_is": "H on metal", "hydrogen": [{"nearest_O_Å": 2.469, "its_metals": "In at 1.80 Å (4 O), In at 2.12 Å (5 O)", "Bader_charge_e": -0.42}]}, "end_over_the_start_eV": {"r²SCAN": 0.84, "HSE06": 0.66, "DD-PBE0": 0.64, "HISS": 0.53, "HSE06, relaxed": 0.61}, "barrier_eV": {"r²SCAN": 1.5, "HSE06": 1.38, "DD-PBE0": 1.37, "HISS": 1.29, "HSE06, relaxed": 1.36}, "barrier's_range_across_methods": {"eV": 0.2, "percent_of_their_mean": 15}, "zero-point_change_eV": 0.04, "rates": {"100 °C": {"prefactor_THz": 4.3, "log10_of_the_rate_per_second": {"r²SCAN": -7.6, "HSE06": -6.0, "DD-PBE0": -5.8, "HISS": -4.8, "HSE06, relaxed": -5.8}, "range_in_decades": 2.8, "H's_rate_over_D's": 1.1}, "250 °C": {"prefactor_THz": 6.4, "log10_of_the_rate_per_second": {"r²SCAN": -1.6, "HSE06": -0.5, "DD-PBE0": -0.4, "HISS": 0.3, "HSE06, relaxed": -0.3}, "range_in_decades": 2.0, "H's_rate_over_D's": 1.1}, "400 °C": {"prefactor_THz": 7.7, "log10_of_the_rate_per_second": {"r²SCAN": 1.7, "HSE06": 2.6, "DD-PBE0": 2.6, "HISS": 3.2, "HSE06, relaxed": 2.7}, "range_in_decades": 1.5, "H's_rate_over_D's": 1.1}}}]}], "note_on_the_runs": "A run of rough relaxations has up to four, with the time of all and the steps of the longest.", "run_times": ["rough r²SCAN relaxations of a search, in our DFT code, 9 runs (168 atoms): 326 to 486 s each on 8 vCPUs (AMD EPYC).", "rough r²SCAN bands, with their saddles and descents, in our DFT code, 28 runs (168 atoms): 181 to 2,409 s each on 8 vCPUs (AMD EPYC).", "r²SCAN saddle search and single point, in our DFT code, 4 runs (168 atoms): 288 to 330 s each on 8 vCPUs (AMD EPYC).", "single points in HSE06, DD-PBE0, HISS, with the search for lower states, in our DFT code, 6 runs (168 atoms): 40 to 62 s each on one H200.", "HSE06 saddle search and single point, in our DFT code, 3 runs (168 atoms): 28 to 31 s each on one H200.", "r²SCAN relaxation and single point, in our DFT code, 3 runs (168 atoms): 241 to 289 s each on 8 vCPUs (AMD EPYC).", "HSE06 relaxation and single point, in our DFT code, 3 runs (168 atoms): 23 to 29 s each on one H200.", "the whole cell's rough r²SCAN force constants, by finite differences, in our DFT code, 4 runs (168 atoms): 178 to 214 s each on one H200.", "single point with r²SCAN, then the RPA, in our DFT code, 2 runs (168 atoms): 99 to 104 s each on one H200."]}